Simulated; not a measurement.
{"property": "segregation of a dopant, solute or vacancy to a planar fault", "host": "GaSb", "host_structure": "zinc-blende", "fault": "intrinsic stacking fault on (1 1 1)", "guest": "Sn on a site of Sb, at a charge of −1", "series": ["Guests on sites of Sb at the intrinsic stacking fault on (1 1 1) in zinc-blende GaSb"], "definition": "A segregation energy is that of the cell with the guest at a site, less that with it at the reference, 13.7 Å from the fault's middle. A negative one means that the fault binds the guest. The cell has a uniform background of opposite charge, and no free carriers. The record is for this charge alone, which needn't be the stable one. The fault is polar: in r²SCAN an electron's potential energy steps by −0.018 eV across it, as the height rises towards the cation face. So a negative guest lies 0.018 eV higher anywhere below the fault, until free carriers screen the step. Its energies are shifted to count from the crystal on the other side, with the repeated cell's own field taken out. Every method takes r²SCAN's step, so they agree more than they otherwise would.", "method": "r²SCAN, with plane waves and PAW, in a fixed periodic cell of 192 sites, in which the faults lie 28 Å apart and the guest 15.0 Å from its images. The learned potential PET-MAD, which knows no charge, relaxed 20 starts, with the guest or its neighbours pushed off each site. r²SCAN relaxed every atom, from each ideal site, shaken and without symmetry. The plane waves faded out smoothly about a cutoff of 360 eV, with Gaussian smearing of 0.01 eV, and energies are taken to zero width. The k-mesh was 2×2×1, shifted off Γ. The DFT code's search for lower electronic states ran on each final structure, and included magnetic ones. HSE06 and PBEsol repeated the main sites as single points on r²SCAN's structures, at 300 and 300 eV. The structures were scaled by 0.997 for PBEsol, which brings the pure host to that functional's own volume. There is no spin–orbit coupling, and no vibration or temperature. Neighbours are listed out to 3.24 Å, or to 1.22 times the nearest one's distance if that is more.", "known_errors": "No segregation energy has been checked against a measurement. Wider or longer cells moved ten guests' energies by 0.003 eV (3%) on average, and at most by 0.019. A search with about three times the starts, and harder shakes, changed one of 32 cases drawn at random by over 0.01 eV: an interstitial H, by 0.08. None of those guests had a lone pair.", "segregation_energy_on_the_site_nearest_the_fault's_middle_eV": {"r2SCAN": 0.033, "HSE06": 0.028, "PBEsol": 0.035}, "agreement": "The methods agree on the sign. They span 0.007, or 22% of their mean size.", "lowest_site_near_the_fault": {"height_ang": 3.12, "segregation_energy_eV": {"r2SCAN": 0.011, "HSE06": 0.008, "PBEsol": 0.011}}, "sites": [{"height_ang": -0.45, "segregation_energy_eV": {"r2SCAN": 0.033, "HSE06": 0.028, "PBEsol": 0.035}, "r2SCAN": {"without_the_guest": {"stacking": "hexagonal", "neighbours_ang": "3 Ga at 2.658, 1 Ga at 2.670", "bader_charge_e": -0.39}, "neighbours_ang": "3 Ga at 2.606, 1 Ga at 2.616", "move_off_the_site_ang": 0.0, "bader_charge_e": -0.03, "gap_on_a_mesh_that_misses_the_band_edges_eV": 0.94}}, {"height_ang": 3.12, "segregation_energy_eV": {"r2SCAN": 0.011, "HSE06": 0.008, "PBEsol": 0.011}, "r2SCAN": {"without_the_guest": {"stacking": "hexagonal", "neighbours_ang": "3 Ga at 2.656, 1 Ga at 2.669", "bader_charge_e": -0.38}, "neighbours_ang": "3 Ga at 2.604, 1 Ga at 2.616", "move_off_the_site_ang": 0.0, "bader_charge_e": -0.03, "gap_on_a_mesh_that_misses_the_band_edges_eV": 0.96}}, {"height_ang": -4.0, "segregation_energy_eV": {"r2SCAN": 0.031}, "r2SCAN": {"without_the_guest": {"stacking": "cubic", "neighbours_ang": "4 Ga at 2.656", "bader_charge_e": -0.38}, "neighbours_ang": "4 Ga at 2.603", "move_off_the_site_ang": 0.0, "bader_charge_e": -0.03, "gap_on_a_mesh_that_misses_the_band_edges_eV": 0.96}}, {"height_ang": -11.08, "segregation_energy_eV": {"r2SCAN": 0.017}, "r2SCAN": {"without_the_guest": {"stacking": "cubic", "neighbours_ang": "4 Ga at 2.655", "bader_charge_e": -0.38}, "neighbours_ang": "4 Ga at 2.602", "move_off_the_site_ang": 0.0, "bader_charge_e": -0.03, "gap_on_a_mesh_that_misses_the_band_edges_eV": 1.02}}, {"height_ang": 13.74, "role": "the reference", "stands_at_eV": 0.0, "r2SCAN": {"without_the_guest": {"stacking": "cubic", "neighbours_ang": "4 Ga at 2.655", "bader_charge_e": -0.38}, "neighbours_ang": "4 Ga at 2.602", "move_off_the_site_ang": 0.0, "bader_charge_e": -0.03, "gap_on_a_mesh_that_misses_the_band_edges_eV": 1.04}}], "clean_fault_r2SCAN": {"energy_mJ_per_m2": 48.8, "expansion_along_the_normal_ang": 0.031, "volume_for_each_site_ang3": 28.86}, "perfect_crystal_r2SCAN": {"space_group": "F-43m (216)", "unstrained_cell_to_which_the_indices_refer": {"a_ang": 6.132, "b_ang": 6.132, "c_ang": 6.132, "alpha": 90.0, "beta": 90.0, "gamma": 90.0}, "bulk_modulus_at_fixed_shape_and_sites_GPa": 54, "unstrained_gap_eV": 0.42}, "structures_r2SCAN": {"about": "The atoms are those nearest the guest, in Å from it, with z along the fault's normal.", "cell_ang": [[13.009, -7.511, 0.0], [0.0, 15.021, 0.0], [0.0, 0.0, 28.356]], "at_a_height_of_-0.45_ang": ["Sn 0.000 0.000 0.000", "Ga 2.125 1.227 0.875", "Ga -0.001 -2.455 0.875", "Ga -2.127 1.226 0.875", "Ga 0.000 0.001 -2.616", "Sb 4.336 0.017 0.013", "Sb 2.153 -3.764 0.013", "Sb -2.183 3.746 0.013", "Sb 2.183 3.747 0.013", "Sb -2.154 -3.764 0.013", "Sb -4.337 0.017 0.013", "Sb 2.156 1.244 -3.565", "Sb 0.000 -2.489 -3.565", "Sb -2.156 1.245 -3.565", "Sb 0.002 -2.512 3.553", "Sb -2.175 1.257 3.554", "Sb 2.178 1.257 3.554", "Ga 0.002 0.001 4.429"], "at_the_reference": ["Sn 0.000 0.000 0.000", "Ga -2.125 -1.227 0.861", "Ga 0.001 2.455 0.860", "Ga 2.127 -1.227 0.860", "Ga 0.000 0.000 -2.603", "Sb 0.000 2.518 3.524", "Sb 2.181 -1.258 3.524", "Sb -2.181 -1.259 3.524", "Sb 2.155 1.245 -3.548", "Sb 0.000 -2.489 -3.549", "Sb -2.180 -3.747 0.007", "Sb 2.180 -3.747 0.008", "Sb -2.155 1.245 -3.549", "Sb -4.335 -0.014 0.007", "Sb -2.155 3.762 0.007", "Sb 2.155 3.762 0.008", "Sb 4.336 -0.014 0.008"]}, "run_times": ["r²SCAN relaxation of the perfect crystal, in the DFT code (2 atoms): 9 s on 8 vCPUs (AMD EPYC).", "r²SCAN relaxation of a fault, with single points of it and of the perfect crystal, in the DFT code, 2 runs (16 to 28 atoms): 70 to 165 s each on 16 vCPUs (AMD EPYC).", "a search of a guest's sites and forms on the learned potential PET-MAD (192 atoms): 69 s on 16 vCPUs (Intel Xeon).", "r²SCAN runs of the wide cell without a guest, in the DFT code, 2 runs (192 atoms): 120 to 234 s each on 16 vCPUs (AMD EPYC, Intel Xeon).", "r²SCAN relaxation and single point of a guest at one site, in the DFT code, 5 runs (192 atoms): 589 to 1,205 s each on 16 vCPUs (AMD EPYC, Intel Xeon).", "HSE06 single points on r²SCAN's structures, in the DFT code (192 atoms): 81 s on one H100.", "PBEsol search for the perfect crystal's volume, in the DFT code (2 atoms): 5 s on 8 vCPUs (AMD EPYC).", "PBEsol single points on r²SCAN's structures, in the DFT code, 3 runs (192 atoms): 488 to 891 s each on 16 vCPUs (Intel Xeon 6975P-C, Intel Xeon Platinum 8488C)."]}